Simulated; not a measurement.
{"formula": "La5Sn2Sb", "space_group": "I4/mcm", "property": "a calculation that gave no result", "of": {"calculation": "magnetocrystalline anisotropy", "settings": {"functional": "r2SCAN", "self-consistent": false}}, "method": {"name": "magnetocrystalline anisotropy, for the crystal as relaxed in r²SCAN", "program": "dft"}, "notes": ["The remaining notes are on the crystal's structure and ground state.", "r²SCAN can give a metal moments that are too large, or that the real one lacks, and can choose the wrong order."], "structure": {"cell": {"a": 8.581, "c": 14.556}, "sites": [["La", "4c", 0, 0, 0], ["La", "16l", 0.1615, 0.6615, 0.1491], ["Sn", "8h", 0.3628, 0.8628, 0], ["Sb", "4a", 0, 0, 0.25]], "relaxed_in": "r²SCAN", "starting_structure": "a guess, made by putting other elements into a known structure and scaling its cell"}, "ground_state": {"method": "r²SCAN", "program": "dft", "energy_above_hull_meV_per_atom": 40, "magnetic_order": "ferromagnetic"}, "notes_on_the_results": {"notes": ["The anisotropy is not settled, since the spins' response to spin–orbit coupling could not be solved."]}, "run_times": {"this_calculation": ["r²SCAN single point with force-theorem magnetic anisotropy, stopped by an error (16 atoms, 75 k-points, spin-polarised): 93 s on 16 vCPUs (Intel Xeon)."]}}